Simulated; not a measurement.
{"formula": "Fr5PaSe5", "space_group": "C2/m", "property": "orbital make-up of the electronic states", "method": {"name": "r²SCAN+rVV10, with Löwdin's projections of the states", "program": "our DFT code", "known_error": "In our tests on 61 crystals, our DFT code and VASP agreed within 0.05 eV on a centre and 1 point on a share nine times in ten, but another choice of orbitals often changes a share by 10 to 60% of itself, and typically moves a centre by 0.1 eV, or by 0.3 for an early metal's d and 0.7 for a metal's p."}, "notes": ["Our DFT code projects the states on free atoms' orbitals, made orthogonal by Löwdin's method, and our own script averages over energy, so counts and shares are approximate.", "A shell's centre is the mean energy of the middle 80% of its filled states, over all its element's atoms, and its marks are the means around their 10% and 90% points. Its count includes its share of the bonds, so a formally empty shell has one too.", "Energies are from the valence-band top, and states are counted down to −12 eV, or −17 for Pa 6d and Se 4p. A shell may have gaps between its marks, so its centre is a mean and needn't be a level. Weight in a distant band can pull a mark far out, and the centre too.", "In reality the 5f states of Pa are much changed by spin–orbit coupling and by correlation, which are left out, so their figures are only a rough guide.", "The shares of the highest filled and the lowest empty state are means over any states that are degenerate with them. Those within 0.3 eV can differ, since a flatter band nearby can outweigh that state.", "The rest of the states lies in shells that aren't named, such as most elements' outer s, or in no orbital, as between the atoms. Most metals' empty p shells aren't projected on, so their neighbours' counts and shares take in part of that weight.", "The d shell of Pa is wide enough to take in part of the neighbours' states, so its weight in the filled states can be too high.", "These states are calculated without spin–orbit coupling, which would split Se 4p.", "The remaining notes are on the crystal's structure and ground state.", "Nearly all the compounds of Fr from which the hull is built are copies of like elements' compounds, so a missing competing phase is likelier than usual.", "Few compounds of Pa have been made, so a missing competing phase is likelier than usual.", "The gap in r²SCAN+rVV10 is typically 20 to 30% too narrow, by our tests.", "With spin–orbit coupling a gap in r²SCAN+rVV10 is usually too narrow, so it needn't be nearer the real one than the gap without."], "caution": "The crystal's structure or ground state is in some doubt; see the notes after the results.", "values": {"filled_shells": {"Pa 6d": {"electrons_per_atom": 2.7, "centre_eV": null, "lower_mark_eV": null, "upper_mark_eV": -1.3}, "Pa 5f": {"electrons_per_atom": 1.7, "centre_eV": -0.84, "lower_mark_eV": -1.9, "upper_mark_eV": -0.5}, "Se 4p": {"electrons_per_atom": 4.9, "centre_eV": -1.2, "lower_mark_eV": -2.3, "upper_mark_eV": -0.3}}, "shares_within_0.3_eV_of_the_valence_band_top_percent": {"Se 4p": 93, "Pa 5f": 2, "the rest": 5}, "shares_within_0.3_eV_of_the_conduction_band_bottom_percent": {"Pa 5f": 89, "Se 4p": 4, "Pa 6d": 1, "the rest": 6}, "shares_of_the_highest_filled_state_percent": {"Se 4p": 95, "Pa 6d": 1, "the rest": 5}, "shares_of_the_lowest_empty_state_percent": {"Pa 5f": 99, "the rest": 1}}, "structure": {"cell": {"a": 17.523, "b": 6.084, "c": 9.647, "beta": 116.92}, "sites": [["Fr", "2a", 0, 0, 0], ["Fr", "4i", 0.2853, 0, 0.2291], ["Fr", "4i", 0.3566, 0, 0.7206], ["Pa", "2c", 0, 0, 0.5], ["Se", "2d", 0, 0.5, 0.5], ["Se", "4i", 0.1362, 0, 0.4289], ["Se", "4i", 0.1213, 0, 0.8064]], "relaxed_in": "r²SCAN+rVV10", "starting_structure": "a guess, made by putting other elements into another crystal's structure, with its cell estimated from like compounds, by learned potentials and a fit to DFT's volumes"}, "ground_state": {"method": "r²SCAN+rVV10", "program": "our DFT code", "energy_above_hull_meV_per_atom": 26, "magnetic_order": "none"}, "notes_on_the_results": {"notes": ["Part of Pa 6d lies far down, among the s bands, which pull its lower mark down to −11.5 eV, and can pull its centre too, which comes out at −3.21 eV, so neither is given as a value.", "The remaining notes are on the crystal's structure and ground state.", "The crystal's relaxation moved far from the starting structure."]}, "run_times": {"this_property": ["Our DFT code, r²SCAN+rVV10 single point with density of states (11 atoms, 75 k-points, 700-point k-mesh for the density of states): 1.9 min on 16 vCPUs (Intel Xeon)."]}}